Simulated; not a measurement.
{"material": "P6₃/mmc Zr(10-11) on Ia-3d Y₃Al₅O₁₂(110)", "family": "metals on semiconductors and insulators", "design": {"substrate": "Y3Al5O12", "film": "Zr", "fit": 1}, "method": "One abrupt interface between two stoichiometric slabs in vacuum, at 0 K, with the film strained to the substrate. Indices are on the axes of each space group's standard setting. Each crystal was relaxed beforehand in r²SCAN+rVV10 in VASP. The learned potential PET-MAD ranked its faces and endings, and with D3 chose the arrangement, and but for magnetic metals and some other magnets set the film's thinning and inner displacements and each slab's far face, which DFT holds as they are. r²SCAN+rVV10 in our DFT code (PAW, 480 eV, dipole correction) relaxed up to 6 Å on each side of the interface, and the same atoms of each slab alone, for up to three pairs of endings. The values are those of the pair with the highest work of separation less the cost of its two cuts, which is the potential's less what the bare slabs gain in DFT. That pair's bare substrate is then looked up in a table, made once beforehand, of the slabs that this library's calculations relaxed for the same cut of that face. The lowest in the same cell and on the same k-mesh is taken, unless one on another mesh, or in a smaller cell that tiles this one, is clearly lower. Any with more paired anions is passed over. The table's slab is run as it stands, in this cell and on this k-mesh, and here it's 0.26 J/m² lower than the search's own. So the work of separation, the substrate's bare levels and the dipole are that slab's. The bare film is the search's own, and may not be its lowest. The field that carries the joined cell's band edges to the interface is still fitted with the search's own slab. Band edges are those of the unstrained bulk crystals in HSE06, plus any spin–orbit shift, lined up by the atoms' potentials in each slab's middle, and followed to the interface along any field there. The spin–orbit shifts of Y₃Al₅O₁₂ are from r²SCAN in VASP.", "check_against_measurements": {"summary": "The barriers were compared with published measurements on 249 pairs, whatever face was measured and with a pair's two barriers related by its measured gap, and were 0.45 eV off for electrons and 0.53 for holes (root mean square), with the largest misses on wide gaps. Their differences between two substrates under one metal beat predicting none, though for electrons only narrowly without the gaps of over 5 eV, but those between two metals on one substrate didn't: they were 0.44 eV off against 0.38, though 70% of those measured at 0.2 eV or more had the right sign. The works were compared with those of 62 pairs, mostly from liquid drops on ceramics or glass and then raised by 28% (the median by which the solid metals' calculated surface energies exceed their liquids' measured surface tensions), and were 0.76 J/m² too high on average, most of all on nitrides, SiC and diamond, and their differences were worse than predicting none (1.04 against 0.54 J/m²). The dipole is unchecked. Where two metals' barriers were calculated to differ by 0.65 eV or more, the measured difference was typically a third of that, so a ranking of metals is the calculation's, and may not hold in real contacts. The 25 electron barriers that were calculated at 0.6 eV or less, with 1.5 eV or more for holes, were 0.5 eV too low on average. About a fifth of the library was added after this comparison: most of its magnets, ordered alloys and semimetals, every crystal of over 24 atoms, and those with Pr, Nd or a noble gas. Eleven electron barriers with those metals, seven of them Cr's, were then 0.77 eV off, or 0.43 without Cr on BN, which was 2.2 eV too low. Three more were stopped unfinished.", "properties": {"electron barrier": {"bar": "missed, with an error in a change of substrate of 0.63 eV, against a bar of 0.40 and 1.31 for predicting no change", "least_change_taken_as_resolved": "0.65 eV"}, "hole barrier": {"bar": "missed, with an error in a change of substrate of 0.80 eV, against a bar of 0.40 and 1.71 for predicting no change", "least_change_taken_as_resolved": "0.8 eV"}}, "failed": {"a barrier's change between two metals on one substrate": "an error of 0.44 eV, against a bar of 0.40 and 0.38 for predicting no change", "work of separation": "an error in a change of 1.04 J/m², against a bar of 0.45 and 0.54 for predicting no change"}}, "known_limit": "Against measurements of liquid metals on crystals with a gap, this method's works of separation did worse than predicting no change. They are those of ideal, clean faces, and can be many times the measured ones, above all on diamond, SiC and nitrides.", "warnings": ["Only those faces of Y₃Al₅O₁₂ that have small cells were tried, so it may have one of lower energy.", "Nothing tests how far the two crystals would react in time, or whether this interface could be grown. Other faces, endings or oxygen contents can give very different values."], "caution": "Some of these results are doubtful; see the notes after them.", "substrate": {"formula": "Y3Al5O12", "space_group": "Ia-3d", "lattice_lengths_A": [11.98, 11.98, 11.98], "face": "(110)", "cells_in_the_ending": 1, "outer_planes_before_relaxing": "O, YAl at 0.4 Å, O₃ at 1.0 Å, Y₂Al₂O₄ at 1.6 Å (the cut goes through a plane of O₄, and leaves it partly filled, with O)", "on_the_relaxed_bare_face": "each element's outermost atom lies at a depth of 0.0 Å for O, 0.6 Å for Y and 0.7 Å for Al", "hse06_gap_eV": 6.25, "r2scan_rvv10_gap_without_spin_orbit_coupling_eV": 5.06, "spin_orbit_coupling_included": true, "bare_ionisation_energy_eV": 7.45, "bare_electron_affinity_eV": 1.2}, "film": {"formula": "Zr", "space_group": "P6_3/mmc", "lattice_lengths_A": [3.236, 3.236, 5.14], "face": "(10-11)", "cells_in_the_ending": 1, "outer_planes_before_relaxing": "Zr, Zr at 0.4 Å, Zr at 2.5 Å, Zr at 2.9 Å", "note": "The lattice lengths are the unstrained crystal's, and the bare levels the strained film's.", "bare_work_function_eV": 3.68}, "fit": "5 cells of Zr(10-11) on 1 of Y₃Al₅O₁₂(110), with [4-51-3] along [1-1-1], in 101.5 Å² and 250 atoms; the film is strained by +4.7% and +2.3% in the plane and −3.3% along its normal", "values": {"electron_barrier_eV": 1.31, "hole_barrier_eV": 4.94, "work_of_separation_J_per_m2": 2.41, "shortest_distance_across_A": 2.04, "interface_dipole_eV": 1.17}, "standard_errors": {}, "definitions": {"electron_barrier_eV": "The substrate's conduction edge less the Fermi level.", "hole_barrier_eV": "The Fermi level less the substrate's valence edge.", "work_of_separation_J_per_m2": "The energy to part the interface into two relaxed slabs, with the film still strained.", "shortest_distance_across_A": "The shortest distance between an atom of the substrate and one of the film.", "interface_dipole_eV": "How far joining raises the film's levels against the substrate's, from where a common vacuum level puts them."}, "search": ["the learned potential PET-MAD, with D3's dispersion, relaxed 32 placings, and has a work of separation of 2.61 J/m² for this one, against its own bare slabs", "Y₃Al₅O₁₂ ends, before relaxing and in one cell of its face, in O, YAl at 0.4 Å, O₃ at 1.0 Å, Y₂Al₂O₄ at 1.6 Å (the cut goes through a plane of O₄, and leaves it partly filled, with O)", "Zr ends, before relaxing and in one cell of its face, in Zr, Zr at 0.4 Å, Zr at 2.5 Å, Zr at 2.9 Å"], "other_endings": [], "bonding": "shortest distance across 2.04 Å (Zr–O, the film's atom first); contacts within 1.17 times their covalent radii and 0.7 Å of both atoms' shortest: Zr–O 11.8 per nm² at 2.04–2.40 Å, Zr–Al 4.9 per nm² at 2.80–3.29 Å, Zr–Y 2.0 per nm² at 3.16–3.66 Å", "structure": {"cell_A": [[10.375, 0.0, 0.0], [-3.458, 9.782, 0.0], [0.0, 0.0, 46.08]], "symbols": "O Y Al O O O Y Y Al Al O O O O O O O O Al Al Al Al O O O O O O O O Y Y Al Al O O O O Y Y Al Al O O O O Y Y Al Al O O O O O O O O Al Al Al Al O O O O O O O O Y Y Al Al O O O O Y Y Al Al O O O O Y Y Al Al O O O O O O O O Al Al Al Al O O O O O O O O Y Y Al Al O O O O Y Y Al Al O O O O Y Y Al Al O O O O O O O O Al Al Al Al O O O O O O O O Y Y Al Al O O O O Y Y Al Al O O O O Y Y Al Al O O O O O O O O Al Al Al Al O O O O O O O O Y Y Al Al O O O Y Al O Zr Zr Zr Zr Zr Zr Zr Zr Zr Zr Zr Zr Zr Zr Zr Zr Zr Zr Zr Zr Zr Zr Zr Zr Zr Zr Zr Zr Zr Zr Zr Zr Zr Zr Zr Zr Zr Zr Zr Zr Zr Zr Zr Zr Zr Zr Zr Zr Zr Zr", "substrate_atoms": 200, "positions_from_the_learned_potential_A": [[2.89, 2.3, 6.97], [6.27, 4.74, 7.33], [4.39, 2.21, 7.74], [6.03, 1.92, 7.07], [2.37, 5.06, 7.75], [-0.4, 4.88, 7.68], [1.13, 3.18, 7.84], [0.95, 6.58, 8.17], [4.17, 7.96, 8.38], [7.53, 1.71, 8.06], [9.15, 1.07, 7.97], [2.61, 8.51, 8.08], [7.46, 6.0, 8.42], [4.8, 3.78, 8.5], [4.73, 6.34, 8.31], [7.62, 3.45, 8.51], [0.26, 8.62, 9.05], [1.24, 1.22, 9.06], [10.16, 0.24, 9.26], [-1.57, 4.86, 9.11], [3.47, 4.93, 9.18], [1.76, 9.61, 9.3], [6.73, 1.01, 9.52], [5.3, 8.72, 9.43], [2.34, 3.56, 9.87], [-0.52, 6.25, 9.93], [-0.54, 3.62, 10.06], [2.37, 6.26, 10.04], [-2.57, 8.49, 10.12], [4.19, 1.4, 9.53], [6.21, 6.73, 10.17], [6.19, 3.14, 10.33], [2.49, 1.82, 10.09], [-0.86, 7.96, 10.2], [4.67, 4.9, 10.74], [7.5, 4.93, 10.77], [2.14, 9.02, 10.99], [9.82, 0.8, 10.98], [0.88, 4.87, 11.28], [7.76, 0.02, 11.41], [2.6, 7.35, 11.38], [9.49, 2.49, 11.34], [4.29, 7.56, 11.79], [7.8, 2.3, 11.81], [-0.49, 8.42, 11.91], [2.28, 1.38, 11.82], [4.28, 0.58, 12.42], [-2.61, 9.16, 12.34], [7.79, 5.51, 12.39], [4.31, 4.3, 12.35], [5.27, 2.79, 12.39], [6.8, 6.98, 12.42], [0.14, 3.12, 12.62], [1.59, 6.66, 12.62], [-0.89, 5.78, 12.76], [2.62, 4.0, 12.76], [5.65, 9.19, 13.28], [6.45, 0.59, 13.28], [6.92, 2.45, 13.45], [1.73, 2.45, 13.45], [5.19, 7.34, 13.45], [-0.0, 7.34, 13.45], [4.72, 5.48, 13.62], [7.38, 4.3, 13.62], [0.89, 8.89, 14.14], [0.84, 0.89, 14.14], [3.32, 1.77, 14.28], [-1.59, 8.01, 14.28], [8.51, 2.06, 14.45], [3.6, 7.72, 14.45], [-0.86, 4.28, 14.51], [2.59, 5.5, 14.51], [2.59, 9.17, 14.51], [9.51, 0.61, 14.51], [0.47, 6.26, 14.97], [1.26, 3.52, 14.97], [6.08, 7.16, 15.14], [6.02, 2.62, 15.14], [2.59, -0.0, 15.57], [6.05, 4.89, 15.57], [7.78, 7.34, 15.57], [4.32, 2.45, 15.57], [8.18, 5.67, 15.99], [3.92, 4.11, 15.99], [9.21, 0.08, 16.16], [2.9, 9.7, 16.16], [4.32, 7.95, 16.62], [7.78, 1.83, 16.62], [0.86, 3.06, 16.62], [0.86, 6.72, 16.62], [2.57, 6.26, 16.68], [-0.84, 3.52, 16.68], [4.02, 1.28, 16.85], [-2.29, 8.51, 16.85], [1.17, 1.36, 16.99], [0.56, 8.42, 16.99], [7.05, 3.83, 17.51], [5.05, 5.95, 17.51], [3.46, 4.89, 17.68], [5.19, -0.0, 17.68], [0.0, 0.0, 17.68], [-1.73, 4.89, 17.68], [-0.14, 5.95, 17.85], [1.87, 3.83, 17.85], [5.75, 8.42, 18.37], [6.35, 1.36, 18.37], [2.9, 8.51, 18.51], [9.21, 1.28, 18.51], [4.35, 3.52, 18.68], [7.75, 6.26, 18.68], [2.59, 1.83, 18.74], [-0.86, 7.95, 18.74], [6.05, 6.72, 18.74], [6.05, 3.06, 18.74], [-2.29, 9.7, 19.2], [4.02, 0.08, 19.2], [-1.26, 4.11, 19.37], [2.99, 5.67, 19.37], [4.32, 9.78, 19.8], [0.86, 4.89, 19.8], [-0.86, 2.45, 19.8], [2.59, 7.34, 19.8], [0.84, 2.62, 20.23], [0.89, 7.16, 20.23], [6.45, 3.52, 20.4], [5.65, 6.26, 20.4], [7.78, 5.5, 20.86], [4.32, 4.28, 20.86], [4.32, 0.61, 20.86], [-2.59, 9.17, 20.86], [-1.59, 7.72, 20.92], [3.32, 2.06, 20.92], [3.6, 8.01, 21.09], [8.51, 1.77, 21.09], [6.02, 0.89, 21.23], [6.08, 8.89, 21.23], [2.2, 4.3, 21.75], [-0.47, 5.48, 21.75], [-0.0, 7.34, 21.92], [5.19, 7.34, 21.92], [1.73, 2.45, 21.92], [6.92, 2.45, 21.92], [1.26, 0.59, 22.09], [0.47, 9.19, 22.09], [7.81, 4.0, 22.62], [4.28, 5.78, 22.66], [6.78, 6.66, 22.74], [5.33, 3.13, 22.77], [1.59, 6.94, 22.96], [0.14, 2.83, 22.94], [2.61, 9.14, 22.94], [9.51, 0.62, 22.95], [-0.86, 4.28, 22.97], [2.58, 5.48, 23.02], [7.38, 1.34, 23.41], [4.72, 8.39, 23.47], [2.61, 2.3, 23.61], [-0.87, 7.53, 23.61], [6.04, 4.89, 24.02], [2.59, 0.01, 23.98], [4.31, 2.46, 24.04], [-2.57, 7.35, 23.98], [4.71, 0.77, 24.38], [-2.97, 8.99, 24.48], [2.28, 5.01, 24.73], [-0.56, 4.81, 24.63], [0.88, 3.08, 25.11], [0.8, 6.76, 25.14], [4.33, 7.93, 25.12], [7.78, 1.84, 25.03], [9.48, 1.39, 25.14], [2.62, 8.39, 25.19], [7.54, 6.16, 25.25], [4.57, 3.63, 25.35], [4.66, 6.26, 25.61], [7.44, 3.51, 25.39], [0.13, 8.7, 26.06], [1.62, 1.09, 25.89], [0.09, 0.05, 26.13], [8.63, 4.83, 26.1], [3.43, 4.94, 26.27], [1.68, 9.78, 26.03], [6.74, 1.02, 26.21], [5.41, 8.75, 26.27], [2.26, 3.55, 27.05], [-0.63, 6.24, 26.91], [-0.52, 3.66, 27.0], [2.16, 6.21, 27.19], [-2.51, 8.47, 27.35], [4.33, 1.33, 27.0], [6.4, 6.82, 27.07], [5.92, 3.05, 27.18], [2.61, 1.73, 27.21], [-0.75, 8.0, 27.57], [4.44, 4.69, 27.87], [7.38, 4.86, 27.5], [9.99, 0.99, 27.76], [7.91, 0.16, 27.91], [-0.79, 2.61, 28.52], [7.74, 2.41, 28.54], [-0.86, 6.67, 39.11], [1.08, 9.43, 38.58], [1.24, 6.72, 36.91], [3.17, 9.45, 36.36], [0.69, 8.87, 34.48], [0.49, 5.67, 34.01], [2.37, 8.88, 32.04], [-0.13, 7.44, 30.83], [0.74, 5.02, 28.13], [2.37, 7.6, 28.98], [1.91, 4.71, 39.11], [3.85, 7.48, 38.58], [4.01, 4.76, 36.91], [5.94, 7.49, 36.36], [3.45, 6.92, 34.48], [3.26, 3.71, 34.01], [5.62, 6.8, 32.4], [2.47, 5.74, 31.4], [3.23, 3.34, 29.48], [4.84, 5.9, 29.56], [4.67, 2.76, 39.11], [6.62, 5.52, 38.58], [6.77, 2.8, 36.91], [-1.67, 5.54, 36.36], [6.22, 4.96, 34.48], [6.03, 1.75, 34.01], [8.49, 5.18, 32.28], [5.45, 3.96, 31.78], [6.29, 1.73, 30.27], [7.8, 4.65, 29.52], [6.75, 8.63, 39.11], [1.78, 1.61, 38.58], [-1.53, 8.67, 36.91], [3.86, 1.62, 36.36], [1.38, 1.05, 34.48], [-2.27, 7.62, 34.01], [3.55, 1.26, 32.04], [-2.75, 9.78, 31.98], [7.45, 7.49, 30.08], [4.2, 0.33, 29.09], [7.44, 0.8, 39.11], [-0.99, 3.56, 38.58], [9.54, 0.85, 36.91], [1.1, 3.58, 36.36], [8.99, 3.0, 34.48], [5.34, 9.58, 34.01], [0.61, 3.35, 31.14], [8.54, 1.97, 31.82], [4.92, 8.9, 30.8], [1.1, 0.61, 29.34]], "relaxed_positions_A": [[2.89, 2.3, 6.97], [6.27, 4.74, 7.33], [4.39, 2.21, 7.74], [6.03, 1.92, 7.07], [2.37, 5.06, 7.75], [-0.4, 4.88, 7.68], [1.13, 3.18, 7.84], [0.95, 6.58, 8.17], [4.17, 7.96, 8.38], [7.53, 1.71, 8.06], [9.15, 1.07, 7.97], [2.61, 8.51, 8.08], [7.46, 6.0, 8.42], [4.8, 3.78, 8.5], [4.73, 6.34, 8.31], [7.62, 3.45, 8.51], [0.26, 8.62, 9.05], [1.24, 1.22, 9.06], [10.16, 0.24, 9.26], [-1.57, 4.86, 9.11], [3.47, 4.93, 9.18], [1.76, 9.61, 9.3], [6.73, 1.01, 9.52], [5.3, 8.72, 9.43], [2.34, 3.56, 9.87], [-0.52, 6.25, 9.93], [-0.54, 3.62, 10.06], [2.37, 6.26, 10.04], [-2.57, 8.49, 10.12], [4.19, 1.4, 9.53], [6.21, 6.73, 10.17], [6.19, 3.14, 10.33], [2.49, 1.82, 10.09], [-0.86, 7.96, 10.2], [4.67, 4.9, 10.74], [7.5, 4.93, 10.77], [2.14, 9.02, 10.99], [9.82, 0.8, 10.98], [0.88, 4.87, 11.28], [7.76, 0.02, 11.41], [2.6, 7.35, 11.38], [9.49, 2.49, 11.34], [4.29, 7.56, 11.79], [7.8, 2.3, 11.81], [-0.49, 8.42, 11.91], [2.28, 1.38, 11.82], [4.28, 0.58, 12.42], [-2.61, 9.16, 12.34], [7.79, 5.51, 12.39], [4.31, 4.3, 12.35], [5.27, 2.79, 12.39], [6.8, 6.98, 12.42], [0.14, 3.12, 12.62], [1.59, 6.66, 12.62], [-0.89, 5.78, 12.76], [2.62, 4.0, 12.76], [5.65, 9.19, 13.28], [6.45, 0.59, 13.28], [6.92, 2.45, 13.45], [1.73, 2.45, 13.45], [5.19, 7.34, 13.45], [0.0, 7.34, 13.45], [4.72, 5.48, 13.62], [7.38, 4.3, 13.62], [0.89, 8.89, 14.14], [0.84, 0.89, 14.14], [3.32, 1.77, 14.28], [-1.59, 8.01, 14.28], [8.51, 2.06, 14.45], [3.6, 7.72, 14.45], [-0.86, 4.28, 14.51], [2.59, 5.5, 14.51], [2.59, 9.17, 14.51], [9.51, 0.61, 14.51], [0.47, 6.26, 14.97], [1.26, 3.52, 14.97], [6.08, 7.16, 15.14], [6.02, 2.62, 15.14], [2.59, 0.0, 15.57], [6.05, 4.89, 15.57], [7.78, 7.34, 15.57], [4.32, 2.45, 15.57], [8.18, 5.67, 15.99], [3.92, 4.11, 15.99], [9.21, 0.08, 16.16], [2.9, 9.7, 16.16], [4.32, 7.95, 16.62], [7.78, 1.83, 16.62], [0.86, 3.06, 16.62], [0.86, 6.72, 16.62], [2.57, 6.26, 16.68], [-0.84, 3.52, 16.68], [4.02, 1.28, 16.85], [-2.29, 8.51, 16.85], [1.17, 1.36, 16.99], [0.56, 8.42, 16.99], [7.05, 3.83, 17.51], [5.05, 5.95, 17.51], [3.46, 4.89, 17.68], [5.19, 0.0, 17.68], [0.0, 0.0, 17.68], [-1.73, 4.89, 17.68], [-0.14, 5.95, 17.85], [1.87, 3.83, 17.85], [5.75, 8.42, 18.37], [6.35, 1.36, 18.37], [2.9, 8.51, 18.51], [9.21, 1.28, 18.51], [4.35, 3.52, 18.68], [7.75, 6.26, 18.68], [2.59, 1.83, 18.74], [-0.86, 7.95, 18.74], [6.05, 6.72, 18.74], [6.05, 3.06, 18.74], [-2.29, 9.7, 19.2], [4.02, 0.08, 19.2], [-1.26, 4.11, 19.37], [2.99, 5.67, 19.37], [4.32, 9.78, 19.8], [0.86, 4.89, 19.8], [-0.86, 2.45, 19.8], [2.59, 7.34, 19.8], [0.84, 2.62, 20.23], [0.89, 7.16, 20.23], [6.45, 3.52, 20.4], [5.65, 6.26, 20.4], [7.78, 5.5, 20.86], [4.32, 4.28, 20.86], [4.32, 0.61, 20.86], [-2.59, 9.17, 20.86], [-1.59, 7.72, 20.92], [3.32, 2.06, 20.92], [3.6, 8.01, 21.09], [8.51, 1.77, 21.09], [6.02, 0.89, 21.23], [6.08, 8.89, 21.23], [2.2, 4.3, 21.75], [-0.47, 5.48, 21.75], [0.0, 7.34, 21.92], [5.19, 7.34, 21.92], [1.73, 2.45, 21.92], [6.92, 2.45, 21.92], [1.26, 0.59, 22.09], [0.47, 9.19, 22.09], [7.82, 4.0, 22.61], [4.29, 5.79, 22.62], [6.78, 6.66, 22.75], [5.33, 3.13, 22.75], [1.59, 6.95, 22.94], [0.14, 2.83, 22.93], [2.6, 9.15, 22.96], [9.51, 0.62, 22.97], [-0.86, 4.28, 22.99], [2.59, 5.5, 23.0], [7.38, 1.37, 23.41], [4.72, 8.41, 23.44], [2.61, 2.28, 23.6], [-0.88, 7.52, 23.61], [6.05, 4.9, 24.06], [2.59, -0.0, 24.03], [4.31, 2.46, 24.02], [-2.58, 7.34, 24.02], [4.7, 0.77, 24.38], [-2.98, 9.01, 24.44], [2.3, 5.01, 24.69], [-0.55, 4.78, 24.66], [0.91, 3.07, 25.1], [0.83, 6.74, 25.16], [4.34, 7.93, 25.1], [7.77, 1.87, 25.05], [9.47, 1.39, 25.14], [2.63, 8.4, 25.18], [7.54, 6.17, 25.31], [4.59, 3.62, 25.32], [4.67, 6.26, 25.48], [7.46, 3.53, 25.44], [0.13, 8.69, 26.03], [1.61, 1.11, 25.95], [0.06, 0.03, 26.1], [8.66, 4.84, 26.17], [3.48, 4.96, 26.21], [1.66, 9.8, 26.02], [6.71, 1.05, 26.19], [5.4, 8.73, 26.26], [2.33, 3.58, 26.94], [-0.58, 6.19, 26.92], [-0.48, 3.6, 27.12], [2.21, 6.17, 27.17], [-2.5, 8.49, 27.19], [4.28, 1.34, 27.02], [6.31, 6.76, 27.2], [5.9, 3.05, 27.22], [2.57, 1.8, 27.31], [-0.77, 7.93, 27.51], [4.7, 4.92, 27.63], [7.45, 4.88, 27.58], [9.95, 0.84, 27.77], [7.82, 0.13, 27.87], [-0.72, 2.42, 28.59], [7.74, 2.33, 28.55], [-1.04, 6.44, 39.15], [0.9, 9.2, 38.63], [1.06, 6.48, 36.95], [2.99, 9.22, 36.4], [0.5, 8.64, 34.52], [0.31, 5.43, 34.05], [2.3, 8.7, 32.08], [-0.38, 7.36, 30.73], [0.91, 4.86, 28.15], [2.32, 7.5, 29.0], [1.72, 4.48, 39.15], [3.67, 7.24, 38.63], [3.83, 4.53, 36.95], [5.76, 7.26, 36.4], [3.27, 6.68, 34.52], [3.08, 3.48, 34.05], [4.88, 6.47, 32.5], [2.05, 5.56, 31.38], [2.87, 2.76, 30.22], [4.59, 5.48, 29.6], [4.49, 2.52, 39.15], [6.44, 5.29, 38.63], [6.59, 2.57, 36.95], [-1.85, 5.3, 36.4], [6.04, 4.73, 34.52], [5.85, 1.52, 34.05], [8.51, 4.92, 32.37], [5.63, 3.78, 31.86], [6.2, 1.65, 30.27], [7.92, 4.47, 29.53], [6.57, 8.39, 39.15], [1.59, 1.37, 38.63], [-1.71, 8.44, 36.95], [3.68, 1.39, 36.4], [1.2, 0.81, 34.52], [-2.45, 7.39, 34.05], [3.57, 0.71, 32.08], [-2.81, 9.68, 31.97], [7.08, 7.0, 30.77], [4.17, 0.24, 29.01], [7.26, 0.57, 39.15], [-1.17, 3.33, 38.63], [9.36, 0.61, 36.95], [0.91, 3.35, 36.4], [8.8, 2.77, 34.52], [5.15, 9.35, 34.05], [0.41, 3.13, 31.34], [8.44, 1.72, 31.81], [4.83, 8.72, 30.76], [1.02, -0.1, 29.11]], "largest_force_eV_per_A": 0.049}, "notes_on_the_results": {"warnings": ["Y₃Al₅O₁₂'s bare levels, and so the dipole, are those of its partly filled plane, and may be far from a real surface's. So may the line-up, where the crystals hardly bond.", "The joined cell has rearranged, moving an atom of Zr in Zr by 2.3 Å, and another search could end elsewhere.", "Alone, the slab of Y₃Al₅O₁₂ has rearranged, moving an atom of O by 2.8 Å. Its bare levels are that slab's, and the work is measured against it.", "In the joined cell, through much of the slab of Zr, some distances between neighbours have changed by about 0.5 Å beyond any strain, so it may no longer have the structure that is named.", "The method joins the film to the table's slab again only where under 0.5 J/m² of work is left, so this joined cell is the search's own, and may not be the lowest. A lower one would have a higher work, and could have another line-up and dipole.", "The comparison with measurements had each search's own bare slabs and joined cell, so it doesn't test a work that is found this way."]}, "run_times": ["structure search with the learned potential PET-MAD and D3 (250 atoms): 936 s on 16 vCPUs (AMD EPYC).", "r²SCAN+rVV10 potentials and edges of a bulk crystal in our DFT code (80 atoms): 13 s on 16 vCPUs (AMD EPYC).", "HSE06 band edges of a bulk crystal in our DFT code (80 atoms): 28 s on 60 vCPUs (AMD EPYC).", "r²SCAN+rVV10 relaxation of a slab in our DFT code, 3 runs (50 to 250 atoms): 89 to 1,419 s each on 16 vCPUs (AMD EPYC, Intel Xeon).", "r²SCAN+rVV10 single point of a slab in our DFT code (250 atoms): 390 s on 60 vCPUs (Intel Xeon).", "r²SCAN+rVV10 single point of a slab in our DFT code, 2 runs (50 to 200 atoms): 69 to 278 s each on 16 vCPUs (AMD EPYC, Intel Xeon).", "r²SCAN+rVV10 single point of the table's slab in our DFT code (200 atoms): 424 s on 16 vCPUs (Intel Xeon).", "HSE06 band edges of Y₃Al₅O₁₂, at listed points and over the zone, in our DFT code (80 atoms): 61 s on 16 vCPUs (AMD EPYC)."]}